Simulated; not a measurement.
{"material": "Amm2 BaTiO₃(010) on R-3m KBiS₂(10-14)", "family": "junctions of semiconductors and insulators", "design": {"substrate": "KBiS2", "film": "BaTiO3 Amm2", "fit": 1}, "method": "One abrupt interface between two stoichiometric slabs in vacuum, at 0 K, with the film strained to the substrate. Indices are on the axes of each space group's standard setting. Each crystal was relaxed beforehand in r²SCAN+rVV10 in VASP. The learned potential PET-MAD ranked its faces and endings, and with D3 chose the arrangement, and but for magnetic metals and some other magnets set the film's thinning and inner displacements and each slab's far face, which DFT holds as they are. r²SCAN+rVV10 in our DFT code (PAW, 480 eV, dipole correction) relaxed up to 6 Å on each side of the interface, and the same atoms of each slab alone, for up to three pairs of endings. The values are those of the pair with the highest work of separation less the cost of its two cuts, which is the potential's less what the bare slabs gain in DFT. Band edges are those of the unstrained bulk crystals in HSE06, plus any spin–orbit shift, lined up by the atoms' potentials in each slab's middle, and followed to the interface along any field there. The spin–orbit shifts of KBiS₂ are HSE06's own, on that build. They're how far the whole zone's edges move, against the mean potential, when the coupling is turned on. The spin–orbit shifts of BaTiO₃ are from r²SCAN in VASP.", "check_against_measurements": {"summary": "The valence offsets were compared with published measurements on 103 pairs, whatever face was measured, and the conduction offsets on 40, many of them derived from measured gaps. They were 0.91 and 0.93 eV off (root mean square). Half of the valence offsets were within 0.38 eV, but 19 missed by over 1 eV, and the worst by 3.9 eV. Sorted afterwards, those with a face that is said to be made neutral by a partly filled plane, or with a warning of a field, did no better than predicting no change, and those with a gap of over 6 eV were about 1.2 eV off. The work and the dipole are unchecked. About a fifth of the library was added after this comparison: most of its magnets, ordered alloys and semimetals, every crystal of over 24 atoms, and those with Pr, Nd or a noble gas.", "properties": {"valence offset": {"bar": "missed, with a mean error in a change of 0.92 eV, against a bar of 0.35 and 1.76 for predicting no change", "least_change_taken_as_resolved": "0.95 eV"}, "conduction offset": {"bar": "missed, with a mean error in a change of 0.70 eV, against a bar of 0.35 and 1.42 for predicting no change", "least_change_taken_as_resolved": "0.95 eV"}}}, "known_limit": "Our DFT code often warns that a k-mesh, which is shifted off Γ, lacks the crystal's symmetry. For 107 bulk crystals with that warning, the HSE06 gaps were within 0.1 eV of VASP's. Its effect on the slabs is untested.", "warnings": ["Nothing tests how far the two crystals would react in time, or whether this interface could be grown. Other faces, endings or oxygen contents can give very different values."], "caution": "Some of these results are doubtful; see the notes after them.", "substrate": {"formula": "KBiS2", "space_group": "R-3m", "lattice_lengths_A": [4.108, 4.108, 22.064], "face": "(10-14)", "cells_in_the_ending": 1, "outer_planes_before_relaxing": "KBiS₂, KBiS₂ at 3.1 Å", "on_the_relaxed_bare_face": "each element's outermost atom lies at a depth of 0.0 Å for K, 0.1 Å for S and 0.3 Å for Bi", "hse06_gap_eV": 1.55, "r2scan_rvv10_gap_without_spin_orbit_coupling_eV": 1.78, "spin_orbit_coupling_included": true, "bare_ionisation_energy_eV": 5.11, "bare_electron_affinity_eV": 3.57}, "film": {"formula": "BaTiO3", "space_group": "Amm2", "lattice_lengths_A": [3.972, 5.668, 5.683], "face": "(010)", "cells_in_the_ending": 1, "outer_planes_before_relaxing": "O, BaTiO at 1.4 Å, O₂ at 2.8 Å (the cut goes through a plane of O₂, and leaves it partly filled, with O)", "on_the_relaxed_bare_face": "each element's outermost atom lies at a depth of 0.0 Å for O, 1.0 Å for Ba and 1.2 Å for Ti", "note": "The lattice lengths are the unstrained crystal's, and the bare levels the strained film's.", "hse06_gap_eV": 3.52, "r2scan_rvv10_gap_without_spin_orbit_coupling_eV": 2.44, "spin_orbit_coupling_included": true, "bare_ionisation_energy_eV": 6.86, "bare_electron_affinity_eV": 3.35}, "fit": "3 cells of BaTiO₃(010) on 2 of KBiS₂(10-14), with [100] along [1-210], in 71.9 Å² and 161 atoms; the film is strained by +3.4% and +2.7% in the plane and −0.7% along its normal", "values": {"valence_offset_eV": -1.79, "conduction_offset_eV": 0.18, "work_of_separation_J_per_m2": 0.57, "shortest_distance_across_A": 2.28, "interface_dipole_eV": -0.05, "alignment": "straddling (type I), with the lower conduction edge in KBiS₂ and the higher valence edge in KBiS₂"}, "standard_errors": {}, "definitions": {"valence_offset_eV": "The film's valence edge less the substrate's.", "conduction_offset_eV": "The film's conduction edge less the substrate's.", "work_of_separation_J_per_m2": "The energy to part the interface into two relaxed slabs, with the film still strained.", "shortest_distance_across_A": "The shortest distance between an atom of the substrate and one of the film.", "interface_dipole_eV": "How far joining raises the film's levels against the substrate's, from where a common vacuum level puts them."}, "search": ["the learned potential PET-MAD, with D3's dispersion, relaxed 32 placings, and has a work of separation of 0.63 J/m² for this one", "KBiS₂ ends, before relaxing and in one cell of its face, in KBiS₂, KBiS₂ at 3.1 Å", "BaTiO₃ ends, before relaxing and in one cell of its face, in O, BaTiO at 1.4 Å, O₂ at 2.8 Å (the cut goes through a plane of O₂, and leaves it partly filled, with O)"], "other_endings": [], "bonding": "shortest distance across 2.28 Å (O–Bi, the film's atom first); contacts within 1.17 times their covalent radii and 0.7 Å of both atoms' shortest: O–Bi 1.4 per nm² at 2.28 Å, O–K 2.8 per nm² at 2.66–2.67 Å, Ba–S 4.2 per nm² at 3.30–3.56 Å", "structure": {"cell_A": [[4.108, 0.0, 0.0], [0.0, 17.503, 0.0], [0.0, 0.0, 53.76]], "symbols": "S K Bi S S K Bi S S K Bi S S K Bi S S K Bi S S K Bi S S K Bi S S K Bi S S K Bi S S K Bi S S K Bi S S K Bi S S K Bi S S K Bi S O Ba Ti O O O Ba Ti O O O Ba Ti O O O Ba Ti O O O Ba Ti O O O Ba Ti O O O Ba Ti O O O Ba Ti O O O Ba Ti O O O Ba Ti O O O Ba Ti O O O Ba Ti O O O Ba Ti O O O Ba Ti O O O Ba Ti O O O Ba Ti O O O Ba Ti O O O Ba Ti O O O Ba Ti O O O Ba Ti O O O Ba Ti O O", "substrate_atoms": 56, "positions_from_the_learned_potential_A": [[2.05, 8.37, 7.17], [0.0, 5.93, 7.07], [4.1, 1.42, 7.37], [2.06, 3.55, 7.42], [0.0, 1.49, 9.97], [2.06, 7.83, 10.23], [2.06, 3.57, 10.09], [0.0, 5.46, 10.32], [2.05, 3.45, 13.07], [4.11, 1.04, 13.22], [4.11, 5.41, 13.22], [2.05, 7.38, 13.36], [4.11, 5.38, 16.06], [2.05, 2.97, 16.21], [2.05, 7.34, 16.21], [4.11, 0.56, 16.35], [2.05, 7.31, 19.05], [4.11, 4.9, 19.2], [4.11, 0.52, 19.2], [2.05, 2.49, 19.34], [4.11, 0.45, 22.04], [2.05, 6.89, 22.18], [2.05, 2.34, 22.24], [4.11, 4.42, 22.38], [2.06, 2.35, 24.89], [0.01, 0.11, 25.15], [4.1, 4.37, 24.97], [2.05, 6.17, 25.19], [2.05, 17.12, 7.17], [0.0, 14.68, 7.07], [4.1, 10.18, 7.37], [2.06, 12.3, 7.42], [0.0, 10.24, 9.97], [2.06, 16.59, 10.23], [2.06, 12.32, 10.09], [0.0, 14.21, 10.32], [2.05, 12.2, 13.07], [4.11, 9.79, 13.22], [4.11, 14.17, 13.22], [2.05, 16.13, 13.36], [4.11, 14.13, 16.06], [2.05, 11.72, 16.21], [2.05, 16.09, 16.21], [4.11, 9.31, 16.35], [2.05, 16.06, 19.05], [4.11, 13.65, 19.2], [4.11, 9.27, 19.2], [2.05, 11.24, 19.34], [4.1, 9.26, 22.05], [2.05, 15.54, 22.29], [2.05, 11.26, 22.28], [4.1, 13.18, 22.31], [2.05, 11.28, 25.18], [4.11, 8.69, 25.25], [4.09, 13.37, 25.29], [2.05, 15.28, 25.53], [4.11, 7.06, 46.69], [2.11, 5.64, 45.66], [0.11, 8.29, 45.47], [1.99, 8.67, 45.53], [4.11, 7.18, 44.05], [4.09, 10.19, 44.25], [2.12, 8.54, 42.73], [0.14, 11.35, 42.79], [1.98, 5.66, 42.79], [4.1, 10.11, 41.38], [4.1, 7.2, 41.34], [2.12, 5.58, 39.95], [0.13, 8.41, 39.96], [1.98, 8.59, 39.95], [4.1, 7.19, 38.56], [4.1, 10.11, 38.53], [2.12, 8.5, 37.14], [0.13, 11.32, 37.14], [1.98, 5.67, 37.14], [4.1, 10.11, 35.75], [4.1, 7.2, 35.71], [2.12, 5.58, 34.32], [0.13, 8.41, 34.33], [1.98, 8.59, 34.32], [4.1, 7.17, 32.98], [4.1, 10.08, 32.82], [2.12, 8.51, 31.6], [0.14, 11.36, 31.48], [1.97, 5.65, 31.46], [4.07, 10.26, 29.97], [4.1, 7.19, 30.25], [2.11, 5.8, 28.48], [0.12, 8.44, 28.94], [1.99, 8.75, 28.88], [4.08, 7.4, 27.55], [4.11, 12.9, 46.69], [2.11, 11.48, 45.66], [0.11, 14.13, 45.47], [1.99, 14.51, 45.53], [4.11, 13.01, 44.05], [4.09, 16.03, 44.25], [2.12, 14.37, 42.73], [0.14, 17.18, 42.79], [1.98, 11.5, 42.79], [4.1, 15.95, 41.38], [4.1, 13.03, 41.34], [2.12, 11.42, 39.95], [0.13, 14.24, 39.96], [1.98, 14.42, 39.95], [4.1, 13.03, 38.56], [4.1, 15.95, 38.53], [2.12, 14.34, 37.14], [0.13, 17.16, 37.14], [1.98, 11.5, 37.14], [4.1, 15.95, 35.75], [4.1, 13.03, 35.71], [2.12, 11.42, 34.32], [0.13, 14.24, 34.33], [1.98, 14.42, 34.32], [4.1, 13.0, 32.97], [4.1, 15.91, 32.81], [2.13, 14.37, 31.6], [0.15, 17.21, 31.47], [1.97, 11.52, 31.48], [4.07, 16.02, 29.96], [4.1, 13.04, 30.23], [2.1, 11.53, 28.52], [0.15, 14.26, 28.93], [1.96, 14.48, 28.88], [4.07, 13.09, 27.52], [4.11, 1.23, 46.69], [2.11, 17.31, 45.66], [0.11, 2.46, 45.47], [1.99, 2.84, 45.53], [4.11, 1.35, 44.05], [4.09, 4.36, 44.25], [2.12, 2.7, 42.73], [0.14, 5.51, 42.79], [1.98, 17.33, 42.79], [4.1, 4.28, 41.38], [4.1, 1.36, 41.34], [2.12, 17.25, 39.95], [0.13, 2.57, 39.96], [1.98, 2.75, 39.95], [4.1, 1.36, 38.56], [4.1, 4.28, 38.53], [2.12, 2.67, 37.14], [0.13, 5.49, 37.14], [1.98, 17.34, 37.14], [4.1, 4.28, 35.75], [4.1, 1.36, 35.71], [2.12, 17.25, 34.32], [0.13, 2.57, 34.33], [1.98, 2.75, 34.32], [4.1, 1.3, 32.96], [4.1, 4.22, 32.81], [2.12, 2.72, 31.53], [0.14, 5.49, 31.42], [1.97, 17.32, 31.45], [4.07, 4.37, 29.95], [4.11, 1.36, 30.23], [2.1, 17.29, 28.5], [0.13, 2.48, 28.8], [1.97, 2.83, 28.74], [4.1, 1.24, 27.57]], "relaxed_positions_A": [[2.05, 8.37, 7.17], [0.0, 5.93, 7.07], [4.1, 1.42, 7.37], [2.06, 3.55, 7.42], [0.0, 1.49, 9.97], [2.06, 7.83, 10.23], [2.06, 3.57, 10.09], [0.0, 5.46, 10.32], [2.05, 3.45, 13.07], [4.11, 1.04, 13.22], [4.11, 5.41, 13.22], [2.05, 7.38, 13.36], [4.11, 5.38, 16.06], [2.05, 2.97, 16.21], [2.05, 7.34, 16.21], [4.11, 0.56, 16.35], [2.05, 7.31, 19.05], [4.11, 4.9, 19.2], [4.11, 0.52, 19.2], [2.05, 2.49, 19.34], [4.11, 0.45, 22.04], [2.05, 6.88, 22.16], [2.05, 2.34, 22.21], [4.11, 4.41, 22.36], [2.05, 2.37, 24.88], [0.0, 0.12, 25.13], [4.11, 4.36, 24.96], [2.05, 6.16, 25.16], [2.05, 17.12, 7.17], [0.0, 14.68, 7.07], [4.1, 10.18, 7.37], [2.06, 12.3, 7.42], [0.0, 10.24, 9.97], [2.06, 16.59, 10.23], [2.06, 12.32, 10.09], [0.0, 14.21, 10.32], [2.05, 12.2, 13.07], [4.11, 9.79, 13.22], [4.11, 14.17, 13.22], [2.05, 16.13, 13.36], [4.11, 14.13, 16.06], [2.05, 11.72, 16.21], [2.05, 16.09, 16.21], [4.11, 9.31, 16.35], [2.05, 16.06, 19.05], [4.11, 13.65, 19.2], [4.11, 9.27, 19.2], [2.05, 11.24, 19.34], [4.11, 9.26, 22.06], [2.05, 15.54, 22.28], [2.05, 11.24, 22.24], [4.1, 13.18, 22.33], [2.05, 11.26, 25.21], [4.1, 8.66, 25.23], [4.09, 13.34, 25.27], [2.05, 15.27, 25.55], [4.11, 7.07, 46.67], [2.11, 5.65, 45.64], [0.11, 8.3, 45.45], [1.99, 8.68, 45.51], [4.11, 7.19, 44.03], [4.09, 10.2, 44.23], [2.12, 8.55, 42.71], [0.14, 11.36, 42.78], [1.98, 5.67, 42.77], [4.1, 10.12, 41.36], [4.1, 7.2, 41.33], [2.11, 5.59, 39.94], [0.13, 8.42, 39.94], [1.98, 8.6, 39.94], [4.1, 7.2, 38.55], [4.1, 10.12, 38.51], [2.11, 8.51, 37.12], [0.13, 11.33, 37.12], [1.98, 5.68, 37.12], [4.1, 10.12, 35.73], [4.1, 7.2, 35.7], [2.11, 5.59, 34.31], [0.13, 8.42, 34.31], [1.98, 8.6, 34.31], [4.1, 7.17, 32.97], [4.1, 10.08, 32.83], [2.12, 8.52, 31.59], [0.15, 11.36, 31.47], [1.98, 5.65, 31.46], [4.08, 10.26, 29.97], [4.11, 7.19, 30.24], [2.11, 5.8, 28.45], [0.12, 8.43, 28.93], [1.99, 8.73, 28.88], [4.08, 7.38, 27.56], [4.11, 12.91, 46.67], [2.11, 11.48, 45.64], [0.11, 14.14, 45.45], [1.99, 14.52, 45.51], [4.11, 13.02, 44.03], [4.09, 16.03, 44.23], [2.12, 14.38, 42.71], [0.14, 17.19, 42.78], [1.98, 11.51, 42.77], [4.1, 15.95, 41.36], [4.1, 13.04, 41.33], [2.11, 11.43, 39.94], [0.13, 14.25, 39.94], [1.98, 14.43, 39.94], [4.1, 13.04, 38.55], [4.1, 15.96, 38.51], [2.11, 14.34, 37.12], [0.13, 17.17, 37.12], [1.98, 11.51, 37.12], [4.1, 15.95, 35.73], [4.1, 13.04, 35.7], [2.11, 11.43, 34.31], [0.13, 14.25, 34.31], [1.98, 14.43, 34.31], [4.1, 13.0, 32.96], [4.1, 15.91, 32.82], [2.12, 14.37, 31.58], [0.15, 17.2, 31.45], [1.98, 11.51, 31.49], [4.07, 16.02, 29.95], [4.1, 13.04, 30.24], [2.1, 11.53, 28.51], [0.15, 14.24, 28.91], [1.97, 14.46, 28.89], [4.08, 13.06, 27.53], [4.11, 1.24, 46.67], [2.11, 17.32, 45.64], [0.11, 2.47, 45.45], [1.99, 2.85, 45.51], [4.11, 1.35, 44.03], [4.09, 4.37, 44.23], [2.12, 2.71, 42.71], [0.14, 5.52, 42.78], [1.98, 17.34, 42.77], [4.1, 4.29, 41.36], [4.1, 1.37, 41.33], [2.11, 17.26, 39.94], [0.13, 2.58, 39.94], [1.98, 2.76, 39.94], [4.1, 1.37, 38.55], [4.1, 4.29, 38.51], [2.11, 2.68, 37.12], [0.13, 5.5, 37.12], [1.98, 17.35, 37.12], [4.1, 4.29, 35.73], [4.1, 1.37, 35.7], [2.11, 17.26, 34.31], [0.13, 2.58, 34.31], [1.98, 2.76, 34.31], [4.1, 1.31, 32.96], [4.09, 4.22, 32.81], [2.12, 2.72, 31.52], [0.14, 5.49, 31.41], [1.97, 17.32, 31.45], [4.08, 4.37, 29.94], [4.11, 1.36, 30.23], [2.1, 17.28, 28.49], [0.12, 2.47, 28.79], [1.97, 2.81, 28.74], [4.11, 1.22, 27.57]], "largest_force_eV_per_A": 0.04}, "notes_on_the_results": {"warnings": ["In the slab of BaTiO₃, the elements' potentials have shifted from the bulk's by amounts that differ by 0.58 eV, and their mean places its edges.", "BaTiO₃'s bare levels, and so the dipole, are those of its partly filled plane, and may be far from a real surface's. So may the line-up, where the crystals hardly bond.", "The comparison with measurements had no search of the whole zone, and took every spin–orbit shift from r²SCAN, so it doesn't test how the edges of KBiS₂ are found here."]}, "run_times": ["structure search with the learned potential PET-MAD and D3 (161 atoms): 296 s on 16 vCPUs (Intel Xeon).", "r²SCAN+rVV10 potentials and edges of a bulk crystal in our DFT code, 2 runs (4 to 5 atoms): 5 to 17 s each on 16 vCPUs (AMD EPYC, Intel Xeon).", "HSE06 band edges of a bulk crystal in our DFT code, 2 runs (4 to 5 atoms): 7 to 19 s each on 16 vCPUs (AMD EPYC, Intel Xeon).", "r²SCAN+rVV10 relaxation of a slab in our DFT code, 3 runs (56 to 161 atoms): 84 to 616 s each on 16 vCPUs (Intel Xeon).", "r²SCAN+rVV10 single point of a slab in our DFT code, 3 runs (56 to 161 atoms): 39 to 319 s each on 16 vCPUs (Intel Xeon).", "HSE06 band edges of KBiS₂, at listed points and over the zone, in our DFT code (4 atoms): 15 s on 16 vCPUs (AMD EPYC).", "HSE06 band edges of KBiS₂ over the zone, without and with spin–orbit coupling, each started from r²SCAN, in our DFT code (4 atoms): 42 s on 16 vCPUs (Intel Xeon).", "HSE06 band edges of BaTiO₃, at listed points and over the zone, in our DFT code (5 atoms): 12 s on 16 vCPUs (Intel Xeon)."]}